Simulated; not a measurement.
{"formula": "CmIrH6", "space_group": "R-3m", "property": "orbital make-up of the electronic states", "method": {"name": "r²SCAN, with Löwdin's projections of the states", "program": "our DFT code", "known_error": "In our tests on 61 crystals, our DFT code and VASP agreed within 0.05 eV on a centre and 1 point on a share nine times in ten, but another choice of orbitals often changes a share by 10 to 60% of itself, and typically moves a centre by 0.1 eV, or by 0.3 for an early metal's d and 0.7 for a metal's p."}, "notes": ["Our DFT code projects the states on free atoms' orbitals, made orthogonal by Löwdin's method, and our own script averages over energy, so counts and shares are approximate.", "A shell's centre is the mean energy of the middle 80% of its filled states, over all its element's atoms, and its marks are the means around their 10% and 90% points. Its count includes its share of the bonds, so a formally empty shell has one too.", "Energies are from the valence-band top, and states are counted down to −12 eV, or −17 for Cm 6d. A shell may have gaps between its marks, so its centre is a mean and needn't be a level. Weight in a distant band can pull a mark far out, and the centre too.", "In reality the 5f states of Cm are much changed by spin–orbit coupling and by correlation, which are left out, so their figures are only a rough guide.", "The shares of the highest filled and the lowest empty state are means over any states that are degenerate with them. Those within 0.3 eV can differ, since a flatter band nearby can outweigh that state.", "The rest of the states lies in shells that aren't named, such as most elements' outer s, or in no orbital, as between the atoms. Most metals' empty p shells aren't projected on, so their neighbours' counts and shares take in part of that weight.", "The d shell of Cm is wide enough to take in part of the neighbours' states, so its weight in the filled states can be too high.", "These states are calculated without spin–orbit coupling, which would split Ir 5d.", "The remaining notes are on the crystal's structure and ground state.", "Nearly all the compounds of Cm from which the hull is built are copies of like elements' compounds, so a missing competing phase is likelier than usual.", "The gap in r²SCAN is typically 20 to 30% too narrow, by our tests.", "With spin–orbit coupling a gap in r²SCAN is usually too narrow, so it needn't be nearer the real one than the gap without.", "r²SCAN can choose the wrong magnetic order, or give one to a crystal that really has none."], "structure": {"cell": {"a": 4.536, "c": 11.808}, "sites": [["Cm", "3a", 0, 0, 0], ["Ir", "3b", 0, 0, 0.5], ["H", "18h", 0.1585, 0.8415, 0.244]], "relaxed_in": "r²SCAN", "starting_structure": "a guess, made by putting other elements into another crystal's structure, with its cell estimated from like compounds, by learned potentials and a fit to DFT's volumes"}, "values": {"filled_shells": {"Cm 6d": {"electrons_per_atom": 1.8, "centre_eV": -3.36, "lower_mark_eV": -6.4, "upper_mark_eV": -1.5}, "Cm 5f": {"electrons_per_atom": 7.1, "centre_eV": -2.66, "lower_mark_eV": -3.0, "upper_mark_eV": -2.0}, "Ir 5d": {"electrons_per_atom": 7.9, "centre_eV": -2.5, "lower_mark_eV": -5.8, "upper_mark_eV": -1.0}, "H 1s": {"electrons_per_atom": 1.1, "centre_eV": -3.83, "lower_mark_eV": -6.9, "upper_mark_eV": -1.1}}, "shares_within_0.3_eV_of_the_valence_band_top_percent": {"H 1s": 72, "Cm 5f": 15, "Ir 5d": 6, "Cm 6d": 3, "the rest": 4}, "shares_within_0.3_eV_of_the_conduction_band_bottom_percent": {"Cm 5f": 76, "Cm 6d": 9, "Ir 5d": 8, "H 1s": 3, "the rest": 3}, "shares_of_the_highest_filled_state_percent": {"H 1s": 80, "Cm 5f": 16, "the rest": 4}, "shares_of_the_lowest_empty_state_percent": {"Cm 5f": 54, "Cm 6d": 21, "Ir 5d": 17, "H 1s": 4, "the rest": 4}}, "ground_state": {"method": "r²SCAN", "program": "our DFT code", "energy_above_hull_meV_per_atom": 0, "magnetic_order": "antiferromagnetic"}, "run_times": {"this_property": ["Our DFT code, r²SCAN single point with density of states (16 atoms, 144 k-points, 1,296-point k-mesh for the density of states, spin-polarised): 24 s on 16 vCPUs (Intel Xeon)."]}}